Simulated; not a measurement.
{"material": "C2/m Lu₂Si₂O₇(110) on P-3m1 MgBr₂(0001)", "family": "junctions of semiconductors and insulators", "design": {"substrate": "MgBr2", "film": "Lu2Si2O7", "fit": 1}, "method": "One abrupt interface between two stoichiometric slabs in vacuum, at 0 K, with the film strained to the substrate. Indices are on the axes of each space group's standard setting. Each crystal was relaxed beforehand in r²SCAN+rVV10 in VASP. The learned potential PET-MAD ranked its faces and endings, and with D3 chose the arrangement, and but for magnetic metals and some other magnets set the film's thinning and inner displacements and each slab's far face, which DFT holds as they are. r²SCAN+rVV10 in our DFT code (PAW, 480 eV, dipole correction) relaxed up to 6 Å on each side of the interface, and the same atoms of each slab alone, for up to three pairs of endings. The values are those of the pair with the highest work of separation less the cost of its two cuts, which is the potential's less what the bare slabs gain in DFT. Band edges are those of the unstrained bulk crystals in HSE06, plus any spin–orbit shift from r²SCAN in VASP, lined up by the atoms' potentials in each slab's middle, and followed to the interface along any field there.", "check_against_measurements": {"summary": "The valence offsets were compared with published measurements on 103 pairs, whatever face was measured, and the conduction offsets on 40, many of them derived from measured gaps. They were 0.91 and 0.93 eV off (root mean square). Half of the valence offsets were within 0.38 eV, but 19 missed by over 1 eV, and the worst by 3.9 eV. Sorted afterwards, those with a face that is said to be made neutral by a partly filled plane, or with a warning of a field, did no better than predicting no change, and those with a gap of over 6 eV were about 1.2 eV off. The work and the dipole are unchecked. About a fifth of the library was added after this comparison: most of its magnets, ordered alloys and semimetals, every crystal of over 24 atoms, and those with Pr, Nd or a noble gas.", "properties": {"valence offset": {"bar": "missed, with a mean error in a change of 0.92 eV, against a bar of 0.35 and 1.76 for predicting no change", "least_change_taken_as_resolved": "0.95 eV"}, "conduction offset": {"bar": "missed, with a mean error in a change of 0.70 eV, against a bar of 0.35 and 1.42 for predicting no change", "least_change_taken_as_resolved": "0.95 eV"}}}, "known_limit": "Where our DFT code holds a lanthanide's 4f shell in the core, it uses pslibrary's PAW files with an added f projector. That projector was set by agreement with VASP, so a repeat in VASP isn't wholly independent.", "warnings": ["The 4f electrons of Lu are held in the core, as for a trivalent atom, by pslibrary's PAW files with an added f projector that was set by agreement with VASP.", "Nothing tests how far the two crystals would react in time, or whether this interface could be grown. Other faces, endings or oxygen contents can give very different values."], "substrate": {"formula": "MgBr2", "space_group": "P-3m1", "lattice_lengths_A": [3.824, 3.824, 6.25], "face": "(0001)", "cells_in_the_ending": 1, "outer_planes_before_relaxing": "Br, Mg at 1.5 Å, Br at 3.0 Å", "on_the_relaxed_bare_face": "each element's outermost atom lies at a depth of 0.0 Å for Br and 1.5 Å for Mg", "hse06_gap_eV": 5.46, "r2scan_rvv10_gap_without_spin_orbit_coupling_eV": 5.14, "spin_orbit_coupling_included": true, "bare_ionisation_energy_eV": 7.86, "bare_electron_affinity_eV": 2.4}, "film": {"formula": "Lu2Si2O7", "space_group": "C2/m", "lattice_lengths_A": [6.701, 8.735, 4.699], "face": "(110)", "cells_in_the_ending": 1, "outer_planes_before_relaxing": "O₂, Lu at 0.4 Å, Si at 0.9 Å, O at 1.6 Å", "on_the_relaxed_bare_face": "each element's outermost atom lies at a depth of 0.0 Å for O, 0.6 Å for Lu and 0.9 Å for Si", "note": "The lattice lengths are the unstrained crystal's, and the bare levels the strained film's.", "hse06_gap_eV": 6.72, "r2scan_rvv10_gap_without_spin_orbit_coupling_eV": 5.47, "spin_orbit_coupling_included": true, "bare_ionisation_energy_eV": 8.24, "bare_electron_affinity_eV": 1.51}, "fit": "3 cells of Lu₂Si₂O₇(110) on 6 of MgBr₂(0001), with [1-1-2] along [11-20], in 76.0 Å² and 186 atoms; the film is strained by +0.9% and −2.2% in the plane and +0.7% along its normal", "values": {"valence_offset_eV": 0.06, "conduction_offset_eV": 1.33, "work_of_separation_J_per_m2": 0.29, "shortest_distance_across_A": 3.05, "interface_dipole_eV": 0.44, "alignment": "between types I and II, as the two valence edges are nearly level"}, "standard_errors": {}, "definitions": {"valence_offset_eV": "The film's valence edge less the substrate's.", "conduction_offset_eV": "The film's conduction edge less the substrate's.", "work_of_separation_J_per_m2": "The energy to part the interface into two relaxed slabs, with the film still strained.", "shortest_distance_across_A": "The shortest distance between an atom of the substrate and one of the film.", "interface_dipole_eV": "How far joining raises the film's levels against the substrate's, from where a common vacuum level puts them."}, "search": ["the learned potential PET-MAD, with D3's dispersion, relaxed 32 placings, and has a work of separation of 0.28 J/m² for this one", "MgBr₂ ends, before relaxing and in one cell of its face, in Br, Mg at 1.5 Å, Br at 3.0 Å", "Lu₂Si₂O₇ ends, before relaxing and in one cell of its face, in O₂, Lu at 0.4 Å, Si at 0.9 Å, O at 1.6 Å"], "other_endings": [], "bonding": "shortest distance across 3.05 Å (O–Br, the film's atom first); contacts within 1.17 times their covalent radii and 0.7 Å of both atoms' shortest: Lu–Br 2.6 per nm² at 3.23–3.24 Å", "structure": {"cell_A": [[-7.647, 0.0, 0.0], [1.912, -9.934, 0.0], [0.0, 0.0, 51.84]], "symbols": "Br Mg Br Br Mg Br Br Mg Br Br Mg Br Br Mg Br Br Mg Br Br Mg Br Br Mg Br Br Mg Br Br Mg Br Br Mg Br Br Mg Br Br Mg Br Br Mg Br Br Mg Br Br Mg Br Br Mg Br Br Mg Br O O Lu Si O O O Si Lu O O O O Lu Si O O O Si Lu O O O O Lu Si O O O Si Lu O O O O Lu Si O O O Si Lu O O O O Lu Si O O O Si Lu O O O O Lu Si O O O Si Lu O O O O Lu Si O O O Si Lu O O O O Lu Si O O O Si Lu O O O O Lu Si O O O Si Lu O O O O Lu Si O O O Si Lu O O O O Lu Si O O O Si Lu O O O O Lu Si O O O Si Lu O O", "substrate_atoms": 54, "positions_from_the_learned_potential_A": [[-1.91, -5.52, 6.76], [-3.82, -6.62, 8.27], [-3.82, -4.41, 9.76], [-1.91, -5.52, 13.02], [-3.82, -6.62, 14.52], [-3.82, -4.42, 16.02], [-1.97, -5.56, 19.27], [-3.83, -6.65, 20.84], [-3.85, -4.4, 22.3], [-3.82, -2.21, 6.76], [-5.74, -3.31, 8.27], [-5.73, -1.1, 9.76], [-3.82, -2.21, 13.02], [-5.74, -3.31, 14.52], [-5.74, -1.1, 16.02], [-3.89, -2.24, 19.26], [-5.81, -3.33, 20.76], [-5.77, -1.11, 22.26], [-5.73, -5.52, 6.76], [0.0, -6.62, 8.27], [0.0, -4.41, 9.76], [-5.74, -5.52, 13.02], [0.0, -6.62, 14.52], [0.0, -4.42, 16.02], [-5.72, -5.55, 19.31], [-0.02, -6.63, 20.75], [-0.06, -4.42, 22.21], [0.0, -2.21, 6.76], [-1.91, -3.31, 8.27], [-1.91, -1.1, 9.76], [0.0, -2.21, 13.02], [-1.91, -3.31, 14.52], [-1.91, -1.1, 16.02], [0.01, -2.21, 19.21], [-1.91, -3.32, 20.67], [-1.92, -1.15, 22.14], [0.0, -8.83, 6.76], [-1.91, -9.93, 8.27], [-1.91, -7.73, 9.76], [0.0, -8.83, 13.02], [-3.82, 0.0, 14.52], [-1.91, -7.73, 16.02], [-0.01, -8.81, 19.21], [-3.8, -0.02, 20.7], [-1.87, -7.79, 22.27], [-3.82, -8.83, 6.76], [-5.74, -9.93, 8.27], [-5.73, -7.73, 9.76], [-3.82, -8.83, 13.02], [0.0, 0.0, 14.52], [-5.74, -7.73, 16.02], [-3.84, -8.83, 19.3], [-0.06, -0.01, 20.71], [-5.77, -7.77, 22.3], [0.12, -5.02, 44.81], [-3.71, -4.41, 45.08], [-3.65, -6.39, 44.41], [-0.34, -6.41, 44.15], [-1.82, -6.3, 43.38], [0.69, -6.74, 42.89], [-4.39, -6.15, 42.46], [-1.39, -3.05, 41.77], [-2.42, -6.2, 41.29], [-3.02, -8.31, 40.97], [-1.43, -4.32, 40.75], [-0.94, -6.73, 39.68], [-3.83, -6.05, 39.64], [0.08, -4.85, 39.23], [-1.03, -8.07, 38.76], [-2.47, -8.18, 38.03], [-3.07, -4.65, 37.61], [-0.49, -4.43, 37.18], [-1.94, -4.54, 36.45], [-3.05, -7.76, 35.98], [0.86, -6.56, 35.58], [-2.02, -5.87, 35.53], [-1.58, -8.3, 34.4], [-4.47, -7.61, 34.36], [-0.55, -6.41, 33.95], [-4.85, -6.32, 33.48], [-1.84, -3.12, 32.75], [-3.71, -6.22, 32.33], [-1.13, -5.99, 31.9], [-2.58, -6.1, 31.17], [0.77, -6.01, 30.7], [-2.96, -4.81, 30.3], [-2.66, -7.44, 30.25], [-5.37, -6.55, 29.23], [-0.6, -5.85, 28.95], [-1.17, -7.98, 28.63], [-0.97, -4.49, 28.15], [-2.42, -4.69, 27.44], [-4.22, -7.4, 27.15], [-1.75, -7.84, 26.54], [-3.25, -7.72, 25.84], [-3.24, -4.41, 25.47], [-3.14, -6.42, 24.91], [0.74, -5.81, 25.13], [-4.34, -8.33, 44.81], [-0.52, -7.72, 45.08], [-0.46, -9.7, 44.41], [-4.8, -9.72, 44.15], [1.37, -9.61, 43.38], [-5.68, -0.12, 42.89], [-1.2, -9.46, 42.46], [-5.85, -6.36, 41.77], [0.77, -9.51, 41.29], [-1.75, -1.69, 40.97], [-5.89, -7.63, 40.75], [-7.32, -0.11, 39.68], [-0.65, -9.36, 39.64], [-4.38, -8.16, 39.23], [0.25, -1.44, 38.76], [-1.2, -1.55, 38.03], [0.11, -7.96, 37.61], [-4.95, -7.74, 37.18], [1.25, -7.85, 36.45], [-1.78, -1.13, 35.98], [-3.6, -9.87, 35.58], [1.16, -9.18, 35.53], [-0.31, -1.67, 34.4], [-3.2, -0.99, 34.36], [-5.01, -9.72, 33.95], [-1.66, -9.63, 33.48], [-6.3, -6.43, 32.75], [-0.52, -9.53, 32.33], [-5.59, -9.3, 31.9], [0.61, -9.41, 31.17], [-3.69, -9.32, 30.7], [0.23, -8.12, 30.3], [-1.39, -0.81, 30.25], [-2.19, -9.85, 29.21], [-5.06, -9.18, 28.97], [0.1, -1.36, 28.63], [-5.4, -7.81, 28.19], [0.81, -7.99, 27.45], [-2.94, -0.76, 27.13], [-0.47, -1.25, 26.54], [-1.97, -1.11, 25.83], [0.06, -7.75, 25.48], [0.11, -9.75, 24.89], [-3.74, -9.1, 25.19], [-3.07, -1.71, 44.81], [-6.9, -1.1, 45.08], [-6.83, -3.08, 44.41], [-3.53, -3.1, 44.15], [-5.0, -2.98, 43.38], [-2.5, -3.43, 42.89], [0.07, -2.84, 42.46], [-2.66, -9.67, 41.77], [-5.6, -2.89, 41.29], [-6.21, -5.0, 40.97], [-4.61, -1.01, 40.75], [-4.13, -3.42, 39.68], [-7.02, -2.74, 39.64], [-3.1, -1.54, 39.23], [-4.21, -4.76, 38.76], [-5.66, -4.86, 38.03], [-6.26, -1.34, 37.61], [-3.68, -1.12, 37.18], [-5.12, -1.23, 36.45], [-6.24, -4.45, 35.98], [-2.32, -3.25, 35.58], [-5.21, -2.56, 35.53], [-4.77, -4.98, 34.4], [-0.01, -4.3, 34.36], [-3.74, -3.1, 33.95], [-0.39, -3.01, 33.48], [-3.11, -9.74, 32.75], [-6.9, -2.9, 32.33], [-4.32, -2.68, 31.9], [-5.76, -2.79, 31.17], [-2.41, -2.7, 30.7], [-6.15, -1.5, 30.3], [-5.85, -4.12, 30.25], [-0.92, -3.23, 29.18], [-3.78, -2.55, 28.97], [-4.36, -4.68, 28.65], [-4.12, -1.18, 28.18], [-5.56, -1.38, 27.44], [0.15, -4.08, 27.05], [-5.0, -4.59, 26.61], [-6.45, -4.44, 25.82], [-6.3, -1.13, 25.47], [-6.2, -3.15, 24.89], [-2.49, -2.48, 25.18]], "relaxed_positions_A": [[-1.91, -5.52, 6.76], [-3.82, -6.62, 8.27], [-3.82, -4.41, 9.76], [-1.91, -5.52, 13.02], [-3.82, -6.62, 14.52], [-3.82, -4.42, 16.02], [-1.97, -5.57, 19.3], [-3.83, -6.66, 20.9], [-3.85, -4.41, 22.33], [-3.82, -2.21, 6.76], [-5.74, -3.31, 8.27], [-5.73, -1.1, 9.76], [-3.82, -2.21, 13.02], [-5.74, -3.31, 14.52], [-5.74, -1.1, 16.02], [-3.89, -2.25, 19.28], [-5.8, -3.34, 20.81], [-5.76, -1.12, 22.29], [-5.73, -5.52, 6.76], [0.0, -6.62, 8.27], [0.0, -4.41, 9.76], [-5.74, -5.52, 13.02], [0.0, -6.62, 14.52], [0.0, -4.42, 16.02], [-5.72, -5.56, 19.34], [-0.01, -6.64, 20.79], [-0.07, -4.44, 22.25], [0.0, -2.21, 6.76], [-1.91, -3.31, 8.27], [-1.91, -1.1, 9.76], [0.0, -2.21, 13.02], [-1.91, -3.31, 14.52], [-1.91, -1.1, 16.02], [0.02, -2.23, 19.23], [-1.91, -3.33, 20.71], [-1.92, -1.17, 22.17], [0.0, -8.83, 6.76], [-1.91, -9.93, 8.27], [-1.91, -7.73, 9.76], [0.0, -8.83, 13.02], [-3.82, 0.0, 14.52], [-1.91, -7.73, 16.02], [-0.0, -8.83, 19.24], [-3.8, -0.03, 20.75], [-1.86, -7.8, 22.3], [-3.82, -8.83, 6.76], [-5.74, -9.93, 8.27], [-5.73, -7.73, 9.76], [-3.82, -8.83, 13.02], [0.0, 0.0, 14.52], [-5.74, -7.73, 16.02], [-3.83, -8.84, 19.33], [-0.04, -0.02, 20.75], [-5.77, -7.78, 22.34], [0.12, -5.01, 44.77], [-3.71, -4.4, 45.03], [-3.65, -6.38, 44.37], [-0.34, -6.4, 44.1], [-1.82, -6.29, 43.33], [0.69, -6.73, 42.85], [-4.39, -6.14, 42.42], [-1.39, -3.04, 41.72], [-2.42, -6.19, 41.24], [-3.03, -8.31, 40.93], [-1.43, -4.31, 40.7], [-0.95, -6.73, 39.64], [-3.84, -6.04, 39.59], [0.08, -4.84, 39.19], [-1.03, -8.06, 38.72], [-2.48, -8.17, 37.99], [-3.08, -4.65, 37.56], [-0.49, -4.42, 37.14], [-1.94, -4.53, 36.41], [-3.05, -7.75, 35.93], [0.86, -6.55, 35.53], [-2.03, -5.87, 35.48], [-1.58, -8.29, 34.36], [-4.47, -7.6, 34.31], [-0.56, -6.4, 33.91], [-4.85, -6.31, 33.44], [-1.84, -3.11, 32.71], [-3.71, -6.21, 32.28], [-1.13, -5.98, 31.86], [-2.58, -6.1, 31.13], [0.77, -6.0, 30.65], [-2.96, -4.8, 30.25], [-2.66, -7.43, 30.2], [-5.38, -6.52, 29.18], [-0.6, -5.85, 28.94], [-1.18, -7.96, 28.64], [-0.97, -4.48, 28.15], [-2.42, -4.67, 27.43], [-4.25, -7.41, 27.1], [-1.75, -7.85, 26.54], [-3.25, -7.72, 25.83], [-3.19, -4.42, 25.49], [-3.12, -6.41, 24.9], [0.75, -5.8, 25.12], [-4.34, -8.32, 44.77], [-0.53, -7.71, 45.03], [-0.46, -9.7, 44.37], [-4.81, -9.71, 44.1], [1.37, -9.6, 43.33], [-5.68, -0.11, 42.85], [-1.2, -9.45, 42.42], [-5.85, -6.36, 41.72], [0.77, -9.5, 41.24], [-1.75, -1.68, 40.93], [-5.89, -7.63, 40.7], [-7.32, -0.1, 39.64], [-0.65, -9.35, 39.59], [-4.38, -8.15, 39.19], [0.25, -1.44, 38.72], [-1.2, -1.55, 37.99], [0.11, -7.96, 37.56], [-4.96, -7.73, 37.14], [1.24, -7.85, 36.41], [-1.78, -1.13, 35.93], [-3.6, -9.86, 35.53], [1.16, -9.18, 35.48], [-0.31, -1.67, 34.36], [-3.2, -0.98, 34.31], [-5.02, -9.72, 33.91], [-1.67, -9.62, 33.44], [-6.3, -6.42, 32.71], [-0.53, -9.52, 32.28], [-5.59, -9.3, 31.86], [0.61, -9.41, 31.13], [-3.69, -9.31, 30.65], [0.22, -8.11, 30.25], [-1.39, -0.81, 30.2], [-2.19, -9.82, 29.17], [-5.06, -9.17, 28.95], [0.1, -1.34, 28.64], [-5.41, -7.79, 28.17], [0.79, -7.98, 27.44], [-2.96, -0.77, 27.1], [-0.47, -1.25, 26.54], [-1.96, -1.11, 25.83], [0.06, -7.74, 25.5], [0.12, -9.73, 24.9], [-3.72, -9.1, 25.15], [-3.07, -1.7, 44.77], [-6.9, -1.09, 45.03], [-6.84, -3.07, 44.37], [-3.53, -3.09, 44.1], [-5.0, -2.98, 43.33], [-2.5, -3.42, 42.85], [0.07, -2.83, 42.42], [-2.66, -9.67, 41.72], [-5.61, -2.88, 41.24], [-6.21, -5.0, 40.93], [-4.62, -1.0, 40.7], [-4.13, -3.41, 39.64], [-7.02, -2.73, 39.59], [-3.1, -1.53, 39.19], [-4.21, -4.75, 38.72], [-5.66, -4.86, 37.99], [-6.26, -1.33, 37.56], [-3.68, -1.11, 37.14], [-5.13, -1.22, 36.41], [-6.24, -4.44, 35.93], [-2.33, -3.24, 35.53], [-5.21, -2.55, 35.48], [-4.77, -4.98, 34.36], [-0.01, -4.29, 34.31], [-3.74, -3.09, 33.91], [-0.39, -3.0, 33.44], [-3.11, -9.73, 32.71], [-6.9, -2.9, 32.28], [-4.32, -2.67, 31.86], [-5.77, -2.79, 31.13], [-2.42, -2.69, 30.65], [-6.15, -1.49, 30.25], [-5.85, -4.12, 30.2], [-0.92, -3.2, 29.16], [-3.78, -2.54, 28.95], [-4.37, -4.65, 28.65], [-4.13, -1.17, 28.17], [-5.57, -1.36, 27.43], [0.16, -4.09, 27.04], [-4.98, -4.57, 26.58], [-6.44, -4.43, 25.82], [-6.3, -1.12, 25.49], [-6.23, -3.13, 24.88], [-2.46, -2.48, 25.16]], "largest_force_eV_per_A": 0.035}, "run_times": ["structure search with the learned potential PET-MAD and D3 (186 atoms): 430 s on 16 vCPUs (AMD EPYC).", "r²SCAN+rVV10 potentials and edges of a bulk crystal in our DFT code (3 atoms): 4 s on 16 vCPUs (AMD EPYC).", "HSE06 band edges of a bulk crystal in our DFT code (3 atoms): 5 s on 16 vCPUs (AMD EPYC).", "r²SCAN+rVV10 potentials and edges of a bulk crystal in our DFT code (11 atoms): 4 s on 16 vCPUs (AMD EPYC).", "HSE06 band edges of a bulk crystal in our DFT code (11 atoms): 17 s on 16 vCPUs (AMD EPYC).", "r²SCAN+rVV10 relaxation of a slab in our DFT code, 2 runs (132 to 186 atoms): 504 to 1,747 s each on 16 vCPUs (Intel Xeon).", "r²SCAN+rVV10 single point of a slab in our DFT code, 2 runs (132 to 186 atoms): 338 to 1,167 s each on 16 vCPUs (Intel Xeon).", "r²SCAN+rVV10 relaxation of a slab in our DFT code (54 atoms): 33 s on 16 vCPUs (Intel Xeon).", "r²SCAN+rVV10 single point of a slab in our DFT code (54 atoms): 32 s on 16 vCPUs (Intel Xeon)."]}